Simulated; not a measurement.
{"material": "I4/mmm Ca₄As₂O(001) on C2/c Y₂SiO₅(10-1)", "family": "junctions of semiconductors and insulators", "design": {"substrate": "Y2SiO5", "film": "Ca4As2O", "fit": 1}, "method": "One abrupt interface between two stoichiometric slabs in vacuum, at 0 K, with the film strained to the substrate. Indices are on the axes of each space group's standard setting. Each crystal was relaxed beforehand in r²SCAN+rVV10 in VASP. The learned potential PET-MAD ranked its faces and endings, and with D3 chose the arrangement, and but for magnetic metals and some other magnets set the film's thinning and inner displacements and each slab's far face, which DFT holds as they are. r²SCAN+rVV10 in our DFT code (PAW, 480 eV, dipole correction) relaxed up to 6 Å on each side of the interface, and the same atoms of each slab alone, for up to three pairs of endings. The values are those of the pair with the highest work of separation less the cost of its two cuts, which is the potential's less what the bare slabs gain in DFT. Band edges are those of the unstrained bulk crystals in HSE06, plus any spin–orbit shift from r²SCAN in VASP, lined up by the atoms' potentials in each slab's middle, and followed to the interface along any field there.", "check_against_measurements": {"summary": "The valence offsets were compared with published measurements on 103 pairs, whatever face was measured, and the conduction offsets on 40, many of them derived from measured gaps. They were 0.91 and 0.93 eV off (root mean square). Half of the valence offsets were within 0.38 eV, but 19 missed by over 1 eV, and the worst by 3.9 eV. Sorted afterwards, those with a face that is said to be made neutral by a partly filled plane, or with a warning of a field, did no better than predicting no change, and those with a gap of over 6 eV were about 1.2 eV off. The work and the dipole are unchecked. About a fifth of the library was added after this comparison: most of its magnets, ordered alloys and semimetals, every crystal of over 24 atoms, and those with Pr, Nd or a noble gas.", "properties": {"valence offset": {"bar": "missed, with a mean error in a change of 0.92 eV, against a bar of 0.35 and 1.76 for predicting no change", "least_change_taken_as_resolved": "0.95 eV"}, "conduction offset": {"bar": "missed, with a mean error in a change of 0.70 eV, against a bar of 0.35 and 1.42 for predicting no change", "least_change_taken_as_resolved": "0.95 eV"}}}, "known_limit": "Our DFT code often warns that a k-mesh, which is shifted off Γ, lacks the crystal's symmetry. For 107 bulk crystals with that warning, the HSE06 gaps were within 0.1 eV of VASP's. Its effect on the slabs is untested.", "warnings": ["Only those faces of Y₂SiO₅ that have small cells were tried, so it may have one of lower energy.", "Nothing tests how far the two crystals would react in time, or whether this interface could be grown. Other faces, endings or oxygen contents can give very different values."], "substrate": {"formula": "Y2SiO5", "space_group": "C2/c", "lattice_lengths_A": [14.412, 6.704, 10.377], "face": "(10-1)", "cells_in_the_ending": 1, "outer_planes_before_relaxing": "O₄, Y₂ at 0.4 Å, Si₂O₂ at 1.0 Å, Y₂O₂ at 1.7 Å", "on_the_relaxed_bare_face": "each element's outermost atom lies at a depth of 0.0 Å for O, 0.7 Å for Y and 0.9 Å for Si", "hse06_gap_eV": 6.56, "r2scan_rvv10_gap_without_spin_orbit_coupling_eV": 5.42, "spin_orbit_coupling_included": true, "bare_ionisation_energy_eV": 8.18, "bare_electron_affinity_eV": 1.62}, "film": {"formula": "Ca4As2O", "space_group": "I4/mmm", "lattice_lengths_A": [4.53, 4.53, 15.358], "face": "(001)", "cells_in_the_ending": 1, "outer_planes_before_relaxing": "Ca, As at 0.5 Å, Ca₂O at 2.6 Å", "on_the_relaxed_bare_face": "each element's outermost atom lies at a depth of 0.0 Å for Ca, 0.4 Å for As and 2.4 Å for O", "note": "The lattice lengths are the unstrained crystal's, and the bare levels the strained film's.", "hse06_gap_eV": 1.86, "r2scan_rvv10_gap_without_spin_orbit_coupling_eV": 1.55, "spin_orbit_coupling_included": true, "bare_ionisation_energy_eV": 3.98, "bare_electron_affinity_eV": 2.12}, "fit": "4 cells of Ca₄As₂O(001) on 1 of Y₂SiO₅(10-1), with [1-10] along [010], in 83.7 Å² and 212 atoms; the film is strained by +4.6% and −2.5% in the plane and −0.2% along its normal", "values": {"valence_offset_eV": 3.91, "conduction_offset_eV": -0.8, "work_of_separation_J_per_m2": 1.48, "shortest_distance_across_A": 2.22, "interface_dipole_eV": -0.3, "alignment": "straddling (type I), with the lower conduction edge in Ca₄As₂O and the higher valence edge in Ca₄As₂O"}, "standard_errors": {}, "definitions": {"valence_offset_eV": "The film's valence edge less the substrate's.", "conduction_offset_eV": "The film's conduction edge less the substrate's.", "work_of_separation_J_per_m2": "The energy to part the interface into two relaxed slabs, with the film still strained.", "shortest_distance_across_A": "The shortest distance between an atom of the substrate and one of the film.", "interface_dipole_eV": "How far joining raises the film's levels against the substrate's, from where a common vacuum level puts them."}, "search": ["the learned potential PET-MAD, with D3's dispersion, relaxed 32 placings of 2 pairs of endings, and has a work of separation of 1.61 J/m² for this one", "Y₂SiO₅ ends, before relaxing and in one cell of its face, in O₄, Y₂ at 0.4 Å, Si₂O₂ at 1.0 Å, Y₂O₂ at 1.7 Å", "Ca₄As₂O ends, before relaxing and in one cell of its face, in Ca, As at 0.5 Å, Ca₂O at 2.6 Å"], "other_endings": ["in the same DFT with Y₂SiO₅ ending in O₂, Y₂O₂ at 0.4 Å, Si₂O₂ at 1.2 Å, Y₂O₂ at 1.8 Å, which ranks 0.19 J/m² behind: valence offset +3.72 eV, conduction offset −0.98 eV, dipole +0.53 eV and work of separation 1.41 J/m², with a bare ionisation energy of 7.17 eV for Y₂SiO₅ and Ca–O nearest across (its joined cell's furthest atom, of Ca, moved 1.00 Å; less sure, for the start of a reaction or of mixing)"], "bonding": "shortest distance across 2.22 Å (Ca–O, the film's atom first); contacts within 1.17 times their covalent radii and 0.7 Å of both atoms' shortest: Ca–O 7.2 per nm² at 2.22–2.43 Å, As–Y 2.4 per nm² at 2.83 Å", "structure": {"cell_A": [[6.704, 0.0, 0.0], [0.0, 12.488, 0.0], [0.0, 0.0, 56.0]], "symbols": "O O O O Y Y O O Si Si Y Y O O O O O O O O Y Y Si Si O O Y Y O O O O O O O O Y Y O O Si Si Y Y O O O O O O O O Y Y Si Si O O Y Y O O O O O O O O Y Y O O Si Si Y Y O O O O O O O O Y Y Si Si O O Y Y O O O O O O O O Y Y O O Si Si Y Y O O O O O O O O Y Y Si Si O O Y Y O O O O Ca As Ca Ca O As Ca Ca As Ca Ca O As Ca Ca As Ca Ca O As Ca Ca As Ca Ca O As Ca Ca As Ca Ca O As Ca Ca As Ca Ca O As Ca Ca As Ca Ca O As Ca Ca As Ca Ca O As Ca Ca As Ca Ca O As Ca Ca As Ca Ca O As Ca Ca As Ca Ca O As Ca Ca As Ca Ca O As Ca", "substrate_atoms": 128, "positions_from_the_learned_potential_A": [[1.58, 6.9, 7.31], [1.78, 0.65, 7.3], [0.39, 9.42, 7.14], [2.98, 3.18, 7.17], [1.71, 4.81, 7.87], [1.65, 11.05, 7.86], [3.74, 10.59, 8.1], [6.33, 4.35, 8.1], [0.77, 8.1, 8.01], [2.59, 1.86, 8.02], [5.97, 2.32, 8.81], [4.08, 8.55, 8.81], [1.82, 8.75, 9.13], [1.52, 2.51, 9.13], [3.91, 1.32, 8.85], [6.14, 7.56, 8.83], [6.33, 0.09, 9.5], [3.73, 6.33, 9.5], [1.38, 5.3, 10.08], [1.97, 11.54, 10.08], [4.23, 11.78, 9.91], [5.83, 5.54, 9.9], [2.75, 5.92, 10.74], [0.6, 12.17, 10.74], [5.97, 3.35, 10.69], [4.09, 9.59, 10.69], [1.71, 9.34, 11.27], [1.65, 3.1, 11.27], [3.37, 4.61, 11.47], [6.68, 10.86, 11.47], [2.44, 7.16, 11.71], [0.92, 0.92, 11.71], [4.31, 12.09, 12.23], [5.74, 5.85, 12.22], [3.34, 2.12, 12.51], [0.01, 8.36, 12.51], [4.99, 9.9, 12.7], [5.06, 3.65, 12.7], [0.65, 3.32, 13.18], [2.7, 9.57, 13.18], [3.96, 0.81, 13.25], [6.09, 7.05, 13.25], [2.5, 7.41, 13.92], [0.85, 1.17, 13.92], [5.29, 1.43, 14.0], [4.77, 7.67, 14.0], [0.44, 6.56, 14.4], [2.91, 0.32, 14.4], [2.91, 5.28, 14.6], [0.44, 11.52, 14.6], [4.77, 10.41, 15.0], [5.29, 4.16, 15.0], [0.85, 4.43, 15.07], [2.5, 10.67, 15.07], [6.09, 11.03, 15.75], [3.96, 4.79, 15.75], [2.7, 8.52, 15.82], [0.65, 2.27, 15.82], [5.06, 1.94, 16.3], [4.99, 8.19, 16.3], [0.01, 9.72, 16.49], [3.34, 3.47, 16.49], [5.72, 12.25, 16.74], [4.33, 6.0, 16.74], [0.98, 4.72, 17.33], [2.37, 10.96, 17.33], [6.7, 7.25, 17.58], [3.36, 1.0, 17.58], [1.64, 2.53, 17.77], [1.71, 8.78, 17.77], [4.0, 8.45, 18.25], [6.06, 2.2, 18.25], [0.61, 5.93, 18.32], [2.74, 12.18, 18.32], [5.86, 0.05, 18.99], [4.2, 6.29, 18.99], [1.94, 6.56, 19.06], [1.41, 0.31, 19.06], [3.79, 11.69, 19.47], [6.27, 5.44, 19.47], [6.27, 10.4, 19.67], [3.79, 4.16, 19.67], [1.41, 3.05, 20.07], [1.94, 9.29, 20.07], [4.2, 9.55, 20.14], [5.86, 3.31, 20.14], [2.74, 3.67, 20.81], [0.61, 9.91, 20.81], [6.06, 1.16, 20.88], [4.0, 7.4, 20.88], [1.71, 7.07, 21.36], [1.64, 0.82, 21.36], [3.37, 2.35, 21.54], [6.68, 8.59, 21.54], [2.38, 4.88, 21.82], [0.98, 11.12, 21.82], [4.27, 9.8, 22.41], [5.79, 3.56, 22.41], [3.27, 12.33, 22.74], [0.08, 6.09, 22.74], [4.98, 7.62, 22.79], [5.08, 1.37, 22.79], [0.72, 1.13, 23.38], [2.64, 7.38, 23.38], [3.99, 11.03, 23.41], [6.06, 4.78, 23.41], [2.37, 5.23, 24.06], [0.98, 11.48, 24.06], [5.38, 11.67, 23.99], [4.67, 5.43, 23.99], [0.31, 4.35, 24.68], [3.04, 10.59, 24.68], [2.86, 3.11, 24.65], [0.49, 9.35, 24.64], [4.78, 8.08, 25.03], [5.27, 1.84, 25.03], [0.88, 2.18, 25.29], [2.47, 8.42, 25.29], [6.11, 8.78, 25.71], [3.95, 2.54, 25.72], [2.8, 6.32, 26.04], [0.55, 0.08, 26.04], [5.12, 12.19, 26.25], [4.94, 5.95, 26.25], [0.14, 7.48, 26.37], [3.22, 1.23, 26.38], [5.51, 9.99, 26.6], [4.55, 3.75, 26.6], [1.69, 0.06, 48.86], [5.04, 0.06, 48.46], [3.36, 1.62, 46.36], [3.36, 10.98, 46.36], [1.69, 0.06, 46.4], [5.04, 0.06, 44.28], [1.69, 0.06, 43.74], [5.04, 0.06, 41.33], [1.69, 0.06, 40.79], [3.36, 10.99, 38.7], [3.36, 1.62, 38.7], [5.04, 0.06, 38.7], [1.68, 0.06, 36.61], [5.04, 0.06, 36.08], [1.69, 0.06, 33.66], [5.04, 0.06, 33.13], [3.32, 1.61, 31.08], [3.35, 11.0, 31.08], [1.69, 0.06, 31.27], [5.03, 0.06, 29.07], [1.81, 0.16, 28.0], [1.69, 6.31, 48.86], [5.04, 6.3, 48.46], [3.36, 7.86, 46.36], [3.36, 4.74, 46.36], [1.69, 6.3, 46.4], [5.04, 6.3, 44.28], [1.69, 6.3, 43.74], [5.04, 6.3, 41.33], [1.69, 6.3, 40.79], [3.36, 4.74, 38.7], [3.36, 7.86, 38.7], [5.04, 6.3, 38.7], [1.68, 6.3, 36.61], [5.04, 6.3, 36.08], [1.69, 6.3, 33.66], [5.04, 6.3, 33.13], [3.35, 7.84, 31.07], [3.31, 4.75, 31.04], [1.68, 6.3, 31.27], [5.06, 6.31, 29.07], [1.54, 6.41, 28.0], [5.04, 3.19, 48.86], [1.68, 3.18, 48.46], [0.01, 4.74, 46.36], [0.01, 1.62, 46.36], [5.04, 3.18, 46.4], [1.68, 3.18, 44.28], [5.04, 3.18, 43.74], [1.69, 3.18, 41.33], [5.04, 3.18, 40.79], [0.01, 1.62, 38.7], [0.01, 4.74, 38.7], [1.69, 3.18, 38.7], [5.04, 3.18, 36.61], [1.69, 3.18, 36.08], [5.04, 3.18, 33.66], [1.69, 3.18, 33.13], [0.02, 4.75, 31.08], [0.02, 1.6, 31.08], [5.01, 3.18, 31.08], [1.51, 3.19, 28.8], [5.08, 3.17, 28.68], [5.04, 9.43, 48.86], [1.68, 9.42, 48.46], [0.01, 10.98, 46.36], [0.01, 7.86, 46.36], [5.04, 9.42, 46.4], [1.68, 9.42, 44.28], [5.04, 9.42, 43.74], [1.69, 9.42, 41.33], [5.04, 9.42, 40.79], [0.01, 7.86, 38.7], [0.01, 10.99, 38.7], [1.69, 9.43, 38.7], [5.04, 9.42, 36.61], [1.69, 9.42, 36.08], [5.04, 9.42, 33.66], [1.69, 9.42, 33.13], [0.07, 10.99, 31.04], [0.05, 7.85, 31.09], [5.07, 9.42, 31.08], [1.86, 9.43, 28.8], [5.01, 9.42, 28.68]], "relaxed_positions_A": [[1.58, 6.9, 7.31], [1.78, 0.65, 7.3], [0.39, 9.42, 7.14], [2.98, 3.18, 7.17], [1.71, 4.81, 7.87], [1.65, 11.05, 7.86], [3.74, 10.59, 8.1], [6.33, 4.35, 8.1], [0.77, 8.1, 8.01], [2.59, 1.86, 8.02], [5.97, 2.32, 8.81], [4.08, 8.55, 8.81], [1.82, 8.75, 9.13], [1.52, 2.51, 9.13], [3.91, 1.32, 8.85], [6.14, 7.56, 8.83], [6.33, 0.09, 9.5], [3.73, 6.33, 9.5], [1.38, 5.3, 10.08], [1.97, 11.54, 10.08], [4.23, 11.78, 9.91], [5.83, 5.54, 9.9], [2.75, 5.92, 10.74], [0.6, 12.17, 10.74], [5.97, 3.35, 10.69], [4.09, 9.59, 10.69], [1.71, 9.34, 11.27], [1.65, 3.1, 11.27], [3.37, 4.61, 11.47], [6.68, 10.86, 11.47], [2.44, 7.16, 11.71], [0.92, 0.92, 11.71], [4.31, 12.09, 12.23], [5.74, 5.85, 12.22], [3.34, 2.12, 12.51], [0.01, 8.36, 12.51], [4.99, 9.9, 12.7], [5.06, 3.65, 12.7], [0.65, 3.32, 13.18], [2.7, 9.57, 13.18], [3.96, 0.81, 13.25], [6.09, 7.05, 13.25], [2.5, 7.41, 13.92], [0.85, 1.17, 13.92], [5.29, 1.43, 14.0], [4.77, 7.67, 14.0], [0.44, 6.56, 14.4], [2.91, 0.32, 14.4], [2.91, 5.28, 14.6], [0.44, 11.52, 14.6], [4.77, 10.41, 15.0], [5.29, 4.16, 15.0], [0.85, 4.43, 15.07], [2.5, 10.67, 15.07], [6.09, 11.03, 15.75], [3.96, 4.79, 15.75], [2.7, 8.52, 15.82], [0.65, 2.27, 15.82], [5.06, 1.94, 16.3], [4.99, 8.19, 16.3], [0.01, 9.72, 16.49], [3.34, 3.47, 16.49], [5.72, 12.25, 16.74], [4.33, 6.0, 16.74], [0.98, 4.72, 17.33], [2.37, 10.96, 17.33], [6.7, 7.25, 17.58], [3.36, 1.0, 17.58], [1.64, 2.53, 17.77], [1.71, 8.78, 17.77], [4.0, 8.45, 18.25], [6.06, 2.2, 18.25], [0.61, 5.93, 18.32], [2.74, 12.18, 18.32], [5.86, 0.05, 18.99], [4.2, 6.29, 18.99], [1.94, 6.56, 19.06], [1.41, 0.31, 19.06], [3.79, 11.69, 19.47], [6.27, 5.44, 19.47], [6.27, 10.4, 19.67], [3.79, 4.16, 19.67], [1.41, 3.05, 20.07], [1.94, 9.29, 20.07], [4.2, 9.55, 20.14], [5.86, 3.31, 20.14], [2.74, 3.67, 20.81], [0.61, 9.91, 20.81], [6.06, 1.16, 20.88], [4.0, 7.4, 20.88], [1.71, 7.07, 21.36], [1.64, 0.82, 21.36], [3.38, 2.34, 21.52], [6.68, 8.58, 21.52], [2.38, 4.88, 21.81], [0.97, 11.13, 21.81], [4.27, 9.81, 22.39], [5.79, 3.56, 22.39], [3.28, 12.34, 22.7], [0.07, 6.1, 22.7], [4.98, 7.62, 22.81], [5.07, 1.38, 22.81], [0.72, 1.14, 23.36], [2.64, 7.38, 23.36], [3.99, 11.03, 23.39], [6.06, 4.79, 23.39], [2.39, 5.24, 24.08], [0.97, 11.49, 24.08], [5.38, 11.69, 23.97], [4.68, 5.44, 23.97], [0.32, 4.35, 24.65], [3.04, 10.6, 24.65], [2.88, 3.11, 24.62], [0.48, 9.36, 24.61], [4.78, 8.09, 25.03], [5.28, 1.84, 25.03], [0.89, 2.18, 25.29], [2.46, 8.42, 25.29], [6.11, 8.78, 25.7], [3.95, 2.54, 25.7], [2.82, 6.33, 26.02], [0.54, 0.08, 26.02], [5.09, 12.18, 26.25], [4.97, 5.94, 26.25], [0.17, 7.47, 26.33], [3.19, 1.23, 26.33], [5.52, 10.0, 26.59], [4.54, 3.75, 26.6], [1.69, 0.09, 48.86], [5.03, 0.08, 48.46], [3.36, 1.64, 46.36], [3.36, 11.01, 46.36], [1.68, 0.08, 46.4], [5.03, 0.08, 44.27], [1.68, 0.08, 43.74], [5.03, 0.08, 41.33], [1.68, 0.08, 40.79], [3.36, 11.01, 38.7], [3.36, 1.65, 38.7], [5.03, 0.09, 38.7], [1.68, 0.08, 36.61], [5.03, 0.08, 36.08], [1.68, 0.08, 33.66], [5.04, 0.08, 33.13], [3.32, 1.63, 31.09], [3.35, 11.03, 31.07], [1.69, 0.08, 31.25], [5.04, 0.09, 29.05], [1.78, 0.16, 28.0], [1.69, 6.33, 48.86], [5.03, 6.32, 48.46], [3.36, 7.89, 46.36], [3.36, 4.76, 46.36], [1.68, 6.33, 46.4], [5.03, 6.33, 44.27], [1.68, 6.33, 43.74], [5.03, 6.33, 41.33], [1.68, 6.33, 40.79], [3.36, 4.77, 38.7], [3.36, 7.89, 38.7], [5.03, 6.33, 38.7], [1.68, 6.33, 36.61], [5.03, 6.33, 36.08], [1.68, 6.33, 33.66], [5.04, 6.33, 33.13], [3.34, 7.87, 31.08], [3.3, 4.78, 31.05], [1.68, 6.33, 31.25], [5.03, 6.34, 29.05], [1.58, 6.41, 28.0], [5.04, 3.21, 48.86], [1.68, 3.2, 48.46], [0.01, 4.77, 46.36], [0.0, 1.64, 46.36], [5.04, 3.21, 46.4], [1.68, 3.21, 44.27], [5.03, 3.21, 43.74], [1.68, 3.21, 41.33], [5.04, 3.21, 40.79], [0.01, 1.65, 38.7], [0.01, 4.77, 38.7], [1.68, 3.21, 38.7], [5.03, 3.21, 36.61], [1.68, 3.21, 36.08], [5.03, 3.21, 33.66], [1.68, 3.21, 33.13], [0.01, 4.78, 31.07], [0.02, 1.63, 31.08], [5.0, 3.21, 31.07], [1.49, 3.21, 28.8], [5.08, 3.19, 28.68], [5.04, 9.46, 48.86], [1.68, 9.45, 48.46], [0.01, 11.01, 46.36], [0.0, 7.89, 46.36], [5.04, 9.45, 46.4], [1.68, 9.45, 44.27], [5.03, 9.45, 43.74], [1.68, 9.45, 41.33], [5.04, 9.45, 40.79], [0.01, 7.89, 38.7], [0.01, 11.01, 38.7], [1.68, 9.45, 38.7], [5.03, 9.45, 36.61], [1.68, 9.45, 36.08], [5.03, 9.45, 33.66], [1.68, 9.45, 33.13], [0.06, 11.02, 31.05], [0.05, 7.88, 31.09], [5.07, 9.45, 31.07], [1.87, 9.45, 28.8], [5.0, 9.43, 28.68]], "largest_force_eV_per_A": 0.042}, "run_times": ["structure search with the learned potential PET-MAD and D3 (212 atoms): 935 s on 16 vCPUs (AMD EPYC).", "r²SCAN+rVV10 potentials and edges of a bulk crystal in our DFT code, 2 runs (7 to 32 atoms): 5 to 22 s each on 16 vCPUs (AMD EPYC, Intel Xeon).", "HSE06 band edges of a bulk crystal in our DFT code (32 atoms): 7 s on 60 vCPUs (AMD EPYC).", "HSE06 band edges of a bulk crystal in our DFT code (7 atoms): 9 s on 16 vCPUs (AMD EPYC).", "r²SCAN+rVV10 relaxation of a slab in our DFT code, 5 runs (84 to 212 atoms): 162 to 1,447 s each on 16 vCPUs (Intel Xeon).", "r²SCAN+rVV10 single point of a slab in our DFT code, 5 runs (84 to 212 atoms): 55 to 439 s each on 16 vCPUs (AMD EPYC, Intel Xeon)."]}